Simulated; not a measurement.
{"material": "Pm-3m Sr₃BiN(110) on Fm-3m CaF₂(110)", "family": "junctions of semiconductors and insulators", "design": {"substrate": "CaF2", "film": "Sr3BiN", "fit": 1}, "method": "One abrupt interface between two stoichiometric slabs in vacuum, at 0 K, with the film strained to the substrate. Indices are on the axes of each space group's standard setting. Each crystal was relaxed beforehand in r²SCAN+rVV10 in VASP. The learned potential PET-MAD ranked its faces and endings, and with D3 chose the arrangement, and but for magnetic metals and some other magnets set the film's thinning and inner displacements and each slab's far face, which DFT holds as they are. r²SCAN+rVV10 in our DFT code (PAW, 480 eV, dipole correction) relaxed up to 6 Å on each side of the interface, and the same atoms of each slab alone, for up to three pairs of endings. The values are those of the pair with the highest work of separation less the cost of its two cuts, which is the potential's less what the bare slabs gain in DFT. Band edges are those of the unstrained bulk crystals in HSE06, plus any spin–orbit shift, lined up by the atoms' potentials in each slab's middle, and followed to the interface along any field there. The spin–orbit shifts of Sr₃BiN are HSE06's own, on that build. They're how far the whole zone's edges move, against the mean potential, when the coupling is turned on.", "check_against_measurements": {"summary": "The valence offsets were compared with published measurements on 103 pairs, whatever face was measured, and the conduction offsets on 40, many of them derived from measured gaps. They were 0.91 and 0.93 eV off (root mean square). Half of the valence offsets were within 0.38 eV, but 19 missed by over 1 eV, and the worst by 3.9 eV. Sorted afterwards, those with a face that is said to be made neutral by a partly filled plane, or with a warning of a field, did no better than predicting no change, and those with a gap of over 6 eV were about 1.2 eV off. The work and the dipole are unchecked. About a fifth of the library was added after this comparison: most of its magnets, ordered alloys and semimetals, every crystal of over 24 atoms, and those with Pr, Nd or a noble gas.", "properties": {"valence offset": {"bar": "missed, with a mean error in a change of 0.92 eV, against a bar of 0.35 and 1.76 for predicting no change", "least_change_taken_as_resolved": "0.95 eV"}, "conduction offset": {"bar": "missed, with a mean error in a change of 0.70 eV, against a bar of 0.35 and 1.42 for predicting no change", "least_change_taken_as_resolved": "0.95 eV"}}}, "known_limit": "Our DFT code often warns that a k-mesh, which is shifted off Γ, lacks the crystal's symmetry. For 107 bulk crystals with that warning, the HSE06 gaps were within 0.1 eV of VASP's. Its effect on the slabs is untested.", "warnings": ["Nothing tests how far the two crystals would react in time, or whether this interface could be grown. Other faces, endings or oxygen contents can give very different values."], "caution": "Some of these results are doubtful; see the notes after them.", "substrate": {"formula": "CaF2", "space_group": "Fm-3m", "lattice_lengths_A": [5.427, 5.427, 5.427], "face": "(110)", "cells_in_the_ending": 1, "outer_planes_before_relaxing": "CaF₂, CaF₂ at 1.9 Å", "on_the_relaxed_bare_face": "each element's outermost atom lies at a depth of 0.0 Å for F and 0.2 Å for Ca", "hse06_gap_eV": 9.49, "r2scan_rvv10_gap_without_spin_orbit_coupling_eV": 7.94, "spin_orbit_coupling_included": false, "bare_ionisation_energy_eV": 8.78, "bare_electron_affinity_eV": -0.71}, "film": {"formula": "Sr3BiN", "space_group": "Pm-3m", "lattice_lengths_A": [5.209, 5.209, 5.209], "face": "(110)", "cells_in_the_ending": 1, "outer_planes_before_relaxing": "Sr, SrBiN at 1.8 Å (the cut goes through a plane of Sr₂, and leaves it partly filled, with Sr)", "on_the_relaxed_bare_face": "each element's outermost atom lies at a depth of 0.0 Å for Sr, 1.4 Å for Bi and 1.4 Å for N", "note": "The lattice lengths are the unstrained crystal's, and the bare levels the strained film's.", "hse06_gap_eV": 0.58, "r2scan_rvv10_gap_without_spin_orbit_coupling_eV": 0.55, "spin_orbit_coupling_included": true, "bare_ionisation_energy_eV": 2.06, "bare_electron_affinity_eV": 1.48}, "fit": "1 cell of Sr₃BiN(110) on 2 of CaF₂(110), with [001] along [001], in 41.6 Å² and 90 atoms; the film is strained by +4.2% and +4.2% in the plane and −1.7% along its normal", "values": {"valence_offset_eV": 6.97, "conduction_offset_eV": -1.95, "work_of_separation_J_per_m2": 0.69, "shortest_distance_across_A": 2.48, "interface_dipole_eV": 0.24, "alignment": "straddling (type I), with the lower conduction edge in Sr₃BiN and the higher valence edge in Sr₃BiN"}, "standard_errors": {}, "definitions": {"valence_offset_eV": "The film's valence edge less the substrate's.", "conduction_offset_eV": "The film's conduction edge less the substrate's.", "work_of_separation_J_per_m2": "The energy to part the interface into two relaxed slabs, with the film still strained.", "shortest_distance_across_A": "The shortest distance between an atom of the substrate and one of the film.", "interface_dipole_eV": "How far joining raises the film's levels against the substrate's, from where a common vacuum level puts them."}, "search": ["the learned potential PET-MAD, with D3's dispersion, relaxed 32 placings, and has a work of separation of 0.95 J/m² for this one", "CaF₂ ends, before relaxing and in one cell of its face, in CaF₂, CaF₂ at 1.9 Å", "Sr₃BiN ends, before relaxing and in one cell of its face, in Sr, SrBiN at 1.8 Å (the cut goes through a plane of Sr₂, and leaves it partly filled, with Sr)"], "other_endings": [], "bonding": "shortest distance across 2.48 Å (Sr–F, the film's atom first); contacts within 1.17 times their covalent radii and 0.7 Å of both atoms' shortest: Sr–F 4.8 per nm² at 2.48 Å, Bi–Ca 2.4 per nm² at 3.53 Å, Sr–Ca 2.4 per nm² at 4.01 Å", "structure": {"cell_A": [[0.0, 5.427, 0.0], [-7.675, 0.0, 0.0], [0.0, 0.0, 53.76]], "symbols": "Ca F F Ca F F Ca F F Ca F F Ca F F Ca F F Ca F F Ca F F Ca F F Ca F F Ca F F Ca F F Ca F F Ca F F Ca F F Ca F F Ca F F Ca F F Ca F F Ca F F Sr Sr Bi N Sr Sr Sr Bi N Sr Sr Sr Bi N Sr Sr Sr Bi N Sr Sr Sr Bi N Sr Sr Sr Bi N Sr", "substrate_atoms": 60, "positions_from_the_learned_potential_A": [[-1.92, 2.71, 6.92], [-3.83, 4.0, 6.74], [-3.83, 1.43, 6.73], [-3.84, 5.43, 8.59], [-1.92, 1.35, 8.7], [-1.92, 4.08, 8.7], [-1.92, 2.71, 10.62], [-3.84, 4.07, 10.58], [-3.84, 1.35, 10.58], [-3.84, 0.0, 12.51], [-1.92, 1.36, 12.51], [-1.92, 4.07, 12.51], [-1.92, 2.71, 14.43], [-3.84, 4.07, 14.43], [-3.84, 1.36, 14.43], [-3.84, 0.0, 16.35], [-1.92, 1.36, 16.35], [-1.92, 4.07, 16.35], [-1.92, 2.71, 18.27], [-3.84, 4.07, 18.27], [-3.84, 1.36, 18.27], [-3.83, 0.0, 20.14], [-1.93, 1.36, 20.25], [-1.93, 4.07, 20.25], [-1.94, 2.72, 22.17], [-3.87, 4.07, 22.2], [-3.87, 1.35, 22.19], [-3.73, 0.0, 24.02], [-1.87, 1.31, 24.06], [-1.87, 4.11, 24.06], [-5.75, 2.71, 6.92], [-7.67, 4.0, 6.74], [-7.67, 1.43, 6.73], [-7.67, 5.43, 8.59], [-5.75, 1.35, 8.7], [-5.75, 4.08, 8.7], [-5.76, 2.71, 10.62], [-7.67, 4.07, 10.58], [-7.67, 1.35, 10.58], [0.0, 0.0, 12.51], [-5.76, 1.36, 12.51], [-5.76, 4.07, 12.51], [-5.76, 2.71, 14.43], [0.0, 4.07, 14.43], [-7.67, 1.36, 14.43], [-7.67, 0.0, 16.35], [-5.76, 1.36, 16.35], [-5.76, 4.07, 16.35], [-5.76, 2.71, 18.27], [-7.67, 4.07, 18.27], [0.0, 1.36, 18.27], [-0.01, 0.0, 20.11], [-5.74, 1.36, 20.22], [-5.74, 4.07, 20.22], [-5.75, 2.71, 22.08], [-7.65, 4.05, 22.08], [-7.64, 1.37, 22.08], [-0.05, 0.0, 23.8], [-5.81, 1.31, 24.18], [-5.82, 4.11, 24.19], [-1.56, 2.7, 47.03], [-3.75, 5.41, 45.57], [-7.64, 5.41, 45.57], [-3.4, 2.69, 45.59], [-5.73, 2.7, 44.12], [-1.83, 2.69, 43.63], [-7.44, 5.41, 42.02], [-3.6, 5.41, 42.02], [-7.44, 2.7, 42.02], [-1.68, 2.7, 40.21], [-5.52, 2.7, 40.21], [-3.6, 5.41, 38.4], [-7.44, 5.41, 38.4], [-3.6, 2.7, 38.4], [-5.52, 2.7, 36.59], [-1.68, 2.7, 36.59], [-7.44, 5.41, 34.78], [-3.6, 5.41, 34.78], [-7.44, 2.7, 34.78], [-1.68, 2.7, 32.97], [-5.52, 2.7, 32.97], [-3.57, 5.42, 31.15], [-7.51, 5.41, 31.28], [-3.63, 2.69, 31.21], [-5.75, 2.7, 29.58], [-2.01, 2.7, 28.98], [-7.64, 0.01, 27.79], [-3.92, 5.41, 27.67], [-7.41, 2.66, 27.74], [-5.55, 2.7, 26.14]], "relaxed_positions_A": [[-1.92, 2.71, 6.92], [-3.83, 4.0, 6.74], [-3.83, 1.43, 6.73], [-3.84, 5.43, 8.59], [-1.92, 1.35, 8.7], [-1.92, 4.08, 8.7], [-1.92, 2.71, 10.62], [-3.84, 4.07, 10.58], [-3.84, 1.35, 10.58], [-3.84, 0.0, 12.51], [-1.92, 1.36, 12.51], [-1.92, 4.07, 12.51], [-1.92, 2.71, 14.43], [-3.84, 4.07, 14.43], [-3.84, 1.36, 14.43], [-3.84, 0.0, 16.35], [-1.92, 1.36, 16.35], [-1.92, 4.07, 16.35], [-1.92, 2.71, 18.27], [-3.84, 4.07, 18.27], [-3.84, 1.36, 18.27], [-3.84, -0.0, 20.19], [-1.93, 1.35, 20.19], [-1.93, 4.07, 20.19], [-1.93, 2.71, 22.15], [-3.87, 4.07, 22.12], [-3.87, 1.35, 22.12], [-3.74, -0.0, 24.03], [-1.89, 1.3, 23.93], [-1.89, 4.12, 23.93], [-5.75, 2.71, 6.92], [-7.67, 4.0, 6.74], [-7.67, 1.43, 6.73], [-7.67, 5.43, 8.59], [-5.75, 1.35, 8.7], [-5.75, 4.08, 8.7], [-5.76, 2.71, 10.62], [-7.67, 4.07, 10.58], [-7.67, 1.35, 10.58], [0.0, 0.0, 12.51], [-5.76, 1.36, 12.51], [-5.76, 4.07, 12.51], [-5.76, 2.71, 14.43], [0.0, 4.07, 14.43], [-7.67, 1.36, 14.43], [-7.67, 0.0, 16.35], [-5.76, 1.36, 16.35], [-5.76, 4.07, 16.35], [-5.76, 2.71, 18.27], [-7.67, 4.07, 18.27], [0.0, 1.36, 18.27], [-0.0, -0.0, 20.15], [-5.75, 1.36, 20.17], [-5.75, 4.07, 20.17], [-5.75, 2.71, 22.11], [-7.65, 4.06, 22.04], [-7.65, 1.36, 22.04], [-0.06, -0.0, 23.83], [-5.8, 1.32, 24.08], [-5.8, 4.09, 24.08], [-1.57, 2.71, 47.02], [-3.76, 5.42, 45.57], [-7.65, 5.42, 45.56], [-3.41, 2.7, 45.58], [-5.74, 2.7, 44.12], [-1.84, 2.7, 43.62], [-7.45, 5.42, 42.02], [-3.61, 5.42, 42.02], [-7.45, 2.7, 42.02], [-1.69, 2.7, 40.21], [-5.53, 2.7, 40.21], [-3.61, 5.42, 38.4], [-7.45, 5.42, 38.4], [-3.61, 2.7, 38.4], [-5.53, 2.7, 36.58], [-1.69, 2.7, 36.58], [-7.45, 5.42, 34.77], [-3.61, 5.42, 34.77], [-7.45, 2.7, 34.77], [-1.69, 2.7, 32.96], [-5.53, 2.7, 32.96], [-3.58, 5.42, 31.16], [-7.52, 5.42, 31.23], [-3.64, 2.7, 31.13], [-5.75, 2.7, 29.58], [-2.02, 2.71, 28.99], [-7.61, -0.01, 27.83], [-3.89, 5.42, 27.55], [-7.38, 2.7, 27.69], [-5.55, 2.71, 26.12]], "largest_force_eV_per_A": 0.057}, "notes_on_the_results": {"warnings": ["In the slab of Sr₃BiN, the elements' potentials have shifted from the bulk's by amounts that differ by 0.27 eV, and their mean places its edges.", "Sr₃BiN's bare levels, and so the dipole, are those of its partly filled plane, and may be far from a real surface's. So may the line-up, where the crystals hardly bond.", "The comparison with measurements had no search of the whole zone, and took every spin–orbit shift from r²SCAN, so it doesn't test how the edges of Sr₃BiN are found here."]}, "run_times": ["structure search with the learned potential PET-MAD and D3 (90 atoms): 192 s on 16 vCPUs (AMD EPYC).", "r²SCAN+rVV10 potentials and edges of a bulk crystal in our DFT code, 2 runs (3 to 5 atoms): 5 to 9 s each on 16 vCPUs (AMD EPYC, Intel Xeon).", "HSE06 band edges of a bulk crystal in our DFT code, 2 runs (3 to 5 atoms): 5 to 6 s each on 16 vCPUs (AMD EPYC, Intel Xeon).", "r²SCAN+rVV10 relaxation of a slab in our DFT code (90 atoms): 540 s on 16 vCPUs (AMD EPYC).", "r²SCAN+rVV10 single point of a slab in our DFT code, 3 runs (30 to 90 atoms): 18 to 141 s each on 16 vCPUs (AMD EPYC, Intel Xeon).", "r²SCAN+rVV10 relaxation of a slab in our DFT code, 2 runs (30 to 60 atoms): 39 to 59 s each on 16 vCPUs (AMD EPYC).", "HSE06 band edges of CaF₂, at listed points and over the zone, in our DFT code (3 atoms): 7 s on 16 vCPUs (AMD EPYC).", "HSE06 band edges of Sr₃BiN, at listed points and over the zone, in our DFT code (5 atoms): 8 s on 16 vCPUs (AMD EPYC).", "HSE06 band edges of Sr₃BiN over the zone, without and with spin–orbit coupling, each started from r²SCAN, in our DFT code (5 atoms): 65 s on 16 vCPUs (Intel Xeon)."]}